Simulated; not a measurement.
{"formula": "BaPdAl9", "space_group": "P6_3/mmc", "property": "Bader charges", "method": {"name": "r²SCAN, with Bader's analysis of the density", "program": "our DFT code", "known_error": "In our tests on over 100 crystals, our DFT code's and VASP's mean charges of an element differed by 0.01 e in the median, and by about 0.3 e at most, in perchlorates, where our DFT code's match a calculation with all the electrons."}, "notes": ["Sites are numbered by element in the order of the structure's list, and are given only where an element's atoms differ by 0.05 e or more.", "A Bader charge is not an oxidation state: in a salt it's usually smaller, and in an alloy it also counts how the atoms share the space.", "Our own script averages the atoms' charges, and gives any maximum of the density on a bond between two like atoms of a non-metal or metalloid to those atoms.", "Electrons between the atoms, as in an electride, count as an atom's unless the density has a maximum there."], "values": {"mean_charges_e": {"Ba": 1.12, "Pd": -4.02, "Al": 0.32}, "charges_of_unlike_sites_e": {"Al1": 0.4, "Al2": 0.28}, "mean_basin_volumes_Å3": {"Ba": 26.0, "Pd": 34.1, "Al": 16.7}}, "structure": {"cell": {"a": 7.653, "c": 8.311}, "sites": [["Ba", "2b", 0, 0, 0.25], ["Pd", "2c", "1/3", "2/3", 0.25], ["Al", "6h", 0.5274, 0.0548, 0.25], ["Al", "12k", 0.21, 0.42, 0.0076]], "relaxed_in": "r²SCAN", "starting_structure": "a guess, made by putting other elements into another crystal's structure, and relaxing or resizing it with learned potentials"}, "ground_state": {"method": "r²SCAN", "program": "our DFT code", "energy_above_hull_meV_per_atom": 7, "magnetic_order": "none"}, "run_times": {"this_property": ["Our DFT code, r²SCAN single point with Bader charges (22 atoms, 294 k-points): 14 s on 16 vCPUs (AMD EPYC)."]}}